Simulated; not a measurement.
{"property": "how strain changes a point defect's energies", "host": "4H-SiC", "formula": "SiC", "defect": "O on a site of C paired with O on a site of C", "symbol": "O_C–O_C", "method": "Plane-wave PAW DFT, in a supercell of 400 sites with one k-point at Γ, Gaussian smearing of 0.01 eV and no symmetry, at 0 K and without vibrations, dispersion or spin–orbit coupling. Each charge starts from its own lowest site, structure and spin, which a search of many sites, rebonded shapes and random moves had found in r²SCAN and HSE06, without strain and with an older build. HSE06 relaxed the atoms to 0.005 eV/Å without strain, and to 0.01 at each strain of the series. DD-r²SCAN and r²SCAN each moved the atoms again, without strain. Each method has its own lattice and elastic constants, and its cutoff's middle is 510 eV in HSE06, 570 eV in DD-r²SCAN and 570 eV in r²SCAN. DD-r²SCAN is a dielectric-dependent global hybrid on r²SCAN, whose 15.1% of exact exchange is the inverse of r²SCAN's optical permittivity. G₀W₀ gives only the slope of the host's gap, on r²SCAN's orbitals and lattice and among 6×6×2 k-points. Each relaxed cell was searched for lower electronic states, with an open shell's net spin held. A strained one starts from the unstrained structure and magnetic order, so another form may come lower under strain. Dipoles come from the stress less the perfect supercell's, averaged over the defect's own symmetry. Charged formation energies have Kumagai and Oba's correction, with r²SCAN's static permittivity and its slope in the strain. Their dipoles take the band edge's own slope, in place of the program's estimated offset.", "known_error": "Against measurements, and as a share of their mean size, HSE06 missed the volumes of 12 dopants in Si, Ge, GaAs and diamond by 20% on average, the pressure shifts of 16 levels in Si, Ge, GaAs and InP by 19%, and the traceless dipoles of 6 defects in Si and diamond by 26%, with every clear sign right. Most of those levels' shifts are largely the band's own. No other host was checked, and so no oxide or nitride.", "definitions": "Strain and stress are positive in tension. The conventional cell's a lies along x and its b in the plane of x and y, and tensors are listed as xx, yy, zz, yz, xz and xy. The elastic dipole is minus the formation energy's slope in the strain, with the atoms' chemical potentials fixed. The relaxation volume is that energy's slope in the pressure, where 1 Å³ is 6.24 meV/GPa. It's the crystal's change of volume at a fixed number of sites. An atom's listed neighbours are only its nearest, and may leave out bonds that are over about a tenth longer. A charged defect's values depend on where its electrons go, and have the Fermi level tied to the valence band's top unless they name the conduction band. Where a strain splits either edge, dipoles and slopes take its mean, while the series takes the highest valence state and the lowest conduction one. Under biaxial strain the crystal is a film on the named plane with a free face, and under uniaxial stress a bar along the named direction with free sides, both by linear elasticity. Slopes are for the printed orientation under each equivalent plane or direction. The series takes at each sign the one that lowers the energy most, as if the defect could turn. Each charge is oriented and turned by itself, so the difference of two charges' printed slopes needn't be a level's. The values hold only for the printed form and its copies under the host's symmetry. Any form on an unlike site or along an unlike bond (basal instead of along c, or the reverse) wasn't strained, though it can lie close in energy and have slopes of the other sign.", "notes": ["By the search it can also take the charge +4, at which it wasn't strained."], "host_crystal": {"space_group": "P6_3mc", "a_b_c_Å": {"HSE06": [3.073, 3.073, 10.056], "DD-r²SCAN": [3.069, 3.069, 10.048], "r²SCAN": [3.078, 3.078, 10.077]}, "volume_per_atom_Å3": {"HSE06": 10.28, "DD-r²SCAN": 10.25, "r²SCAN": 10.33}, "bulk_modulus_GPa": {"HSE06": 232, "DD-r²SCAN": 235, "r²SCAN": 227}, "elastic_constants_in_HSE06_GPa": {"C11": 528, "C12": 115, "C13": 57, "C33": 577, "C44": 171, "C66": 207}, "band_gap_eV": {"HSE06": 3.15, "DD-r²SCAN": 3.51, "r²SCAN": 2.61}, "gap_under_pressure_meV_per_GPa": {"HSE06": 2.3, "DD-r²SCAN": 3.0, "r²SCAN": 2.3, "G₀W₀": 4.4}, "dipole_to_add_per_unit_charge_for_the_conduction_band_in_HSE06_eV": [-2.6, -2.6, 6.8, 0.0, 0.0, 0.0]}, "states": [{"charge": 2, "net_spin_μB": 0, "structure_in_HSE06": {"point_group_within_0.1_Å": "1", "in_words": "One O has 3 Si at 1.79 to 1.82 Å, and lies 0.71 Å from a site of C, which in the perfect crystal has 4 neighbours at a mean 1.88 Å. One O has 3 Si at 1.85 Å, and lies 0.33 Å from a site of C, which in the perfect crystal has 4 neighbours at a mean 1.88 Å. The host's other largest moves are Si by 0.77 Å.", "nearest_atoms_Å": ["O 1.40 -0.10 0.08", "O -1.40 0.10 -0.08", "Si -1.14 -1.33 0.95", "Si -1.84 -0.19 -1.80", "Si -1.85 1.64 0.80", "Si 2.75 -1.14 0.81", "Si 1.21 -0.23 -1.75", "Si 1.20 1.59 0.81"]}, "Bader_charges_and_volumes_in_HSE06": "O -1.74 e and 12.2 Å³; O -1.71 e and 13.1 Å³; the perfect host's C -2.87 e and 16.3 Å³; the perfect host's Si +2.87 e and 4.3 Å³", "elastic_dipole_eV": {"HSE06": [3.6, 9.5, -7.7, -5.5, -11.0, 14.8], "DD-r²SCAN": [3.2, 9.5, -7.9, -5.7, -11.3, 15.2], "r²SCAN": [3.8, 10.0, -7.3, -5.5, -10.9, 14.7]}, "relaxation_volume_Å3": {"HSE06": 1.2, "DD-r²SCAN": 1.1, "r²SCAN": 1.5}, "relaxation_volume_with_the_Fermi_level_at_the_conduction_band_Å3": {"HSE06": 1.9, "DD-r²SCAN": 2.0, "r²SCAN": 2.2}, "slopes_of_the_formation_energy": {"meV_per_%_of_biaxial_strain": {"(0 0 1)": {"HSE06": -147, "DD-r²SCAN": -142, "r²SCAN": -151}}, "meV_per_%_of_strain_under_uniaxial_stress": {"[1 0 0]": {"HSE06": -22, "DD-r²SCAN": -19, "r²SCAN": -23}, "[1 1 0]": {"HSE06": -231, "DD-r²SCAN": -234, "r²SCAN": -232}, "[0 1 0]": {"HSE06": 79, "DD-r²SCAN": 83, "r²SCAN": 74}}}}, {"charge": 0, "net_spin_μB": 0, "structure_in_HSE06": {"point_group_within_0.1_Å": "1", "in_words": "One O lies between the sites, with 2 Si at 1.67 to 1.72 Å. One O has 3 Si at 1.78 to 1.87 Å, and lies 0.46 Å from a site of C, which in the perfect crystal has 4 neighbours at a mean 1.88 Å. A site of C, which in the perfect crystal has 4 neighbours at a mean 1.88 Å, is empty, with 1 Si at 1.60 Å and 3 Si at 1.85 to 2.00 Å from its middle. The host's other largest moves are Si by 0.67 Å.", "nearest_atoms_Å": ["O 1.92 -0.08 -0.23", "O -0.36 0.31 0.28", "Si -0.65 -1.26 0.77", "Si -1.38 1.65 0.60", "Si 3.15 -1.10 0.54", "Si 1.55 -0.21 -2.00", "Si -2.97 -1.23 0.59", "Si -1.65 -0.28 -1.92", "Si 1.49 1.58 0.54"]}, "elastic_dipole_eV": {"HSE06": [2.1, 5.8, 4.9, -0.6, -3.3, 10.5], "DD-r²SCAN": [2.3, 6.1, 5.1, -0.5, -3.1, 11.0], "r²SCAN": [2.8, 6.4, 5.0, -0.3, -2.9, 10.8]}, "relaxation_volume_Å3": {"HSE06": 2.9, "DD-r²SCAN": 3.1, "r²SCAN": 3.3}, "slopes_of_the_formation_energy": {"meV_per_%_of_biaxial_strain": {"(0 0 1)": {"HSE06": -69, "DD-r²SCAN": -75, "r²SCAN": -83}}, "meV_per_%_of_strain_under_uniaxial_stress": {"[1 0 0]": {"HSE06": -5, "DD-r²SCAN": -7, "r²SCAN": -11}, "[1 1 0]": {"HSE06": -148, "DD-r²SCAN": -156, "r²SCAN": -156}, "[0 1 0]": {"HSE06": 71, "DD-r²SCAN": 73, "r²SCAN": 68}}}}, {"charge": -1, "net_spin_μB": 1, "structure_in_HSE06": {"point_group_within_0.04_Å": "1", "in_words": "One O lies between the sites, with 1 Si at 1.66 Å and 2 Si at 1.86 to 1.91 Å. One O has 2 Si at 1.74 to 1.78 Å and 1 Si at 1.93 Å, and lies 0.56 Å from a site of C, which in the perfect crystal has 4 neighbours at a mean 1.88 Å. One Si has 1 O at 1.66 Å, 2 C at 1.87 to 1.88 Å and 1 Si at 2.35 Å, and lies 0.60 Å from a site of Si, which in the perfect crystal has 4 neighbours at a mean 1.88 Å. A site of C, which in the perfect crystal has 4 neighbours at a mean 1.88 Å, is empty, with 4 Si at 1.68 to 1.84 Å from its middle. The largest moments, in μB, are 0.19 on Si, 0.12 on Si and 0.10 on Si.", "nearest_atoms_Å": ["O -0.05 0.61 0.17", "O 2.06 0.21 -0.49", "Si -0.50 -0.93 0.58", "Si -2.84 -0.74 0.40", "Si 3.23 -0.78 0.33", "Si 1.63 0.12 -2.21", "Si -1.47 1.80 0.33", "Si -1.57 0.12 -2.10", "C 0.00 -0.83 2.38", "C 0.04 -2.53 -0.25", "Si 1.42 1.82 0.33"]}, "Bader_charges_and_volumes_in_HSE06": "O -1.73 e and 10.9 Å³; O -1.72 e and 12.0 Å³; Si +1.87 e and 7.6 Å³", "elastic_dipole_eV": {"HSE06": [0.7, 1.7, 9.7, -3.8, -3.9, -0.3], "DD-r²SCAN": [0.9, 1.9, 10.1, -3.8, -4.1, -0.7], "r²SCAN": [1.1, 2.1, 9.9, -3.7, -3.8, -0.3]}, "relaxation_volume_Å3": {"HSE06": 2.8, "DD-r²SCAN": 2.9, "r²SCAN": 3.1}, "relaxation_volume_with_the_Fermi_level_at_the_conduction_band_Å3": {"HSE06": 2.4, "DD-r²SCAN": 2.5, "r²SCAN": 2.8}, "slopes_of_the_formation_energy": {"meV_per_%_of_biaxial_strain": {"(0 0 1)": {"HSE06": -5, "DD-r²SCAN": -9, "r²SCAN": -15}}, "meV_per_%_of_strain_under_uniaxial_stress": {"[1 0 0]": {"HSE06": 4, "DD-r²SCAN": 3, "r²SCAN": 0}, "[1 1 0]": {"HSE06": -2, "DD-r²SCAN": 1, "r²SCAN": -5}, "[0 1 0]": {"HSE06": -8, "DD-r²SCAN": -14, "r²SCAN": -12}}}}], "levels": [{"transition": "(+2/0)", "above_the_valence_band_eV": {"HSE06": 2.36, "DD-r²SCAN": 2.52, "r²SCAN": 1.93}, "growth_of_its_distance_from_the_valence_band_meV_per_GPa": {"HSE06": 5, "DD-r²SCAN": 6, "r²SCAN": 6}, "growth_of_its_distance_from_the_conduction_band_meV_per_GPa": {"HSE06": -3, "DD-r²SCAN": -3, "r²SCAN": -3}}, {"transition": "(0/-1)", "above_the_valence_band_eV": {"HSE06": 3.09, "DD-r²SCAN": 3.18, "r²SCAN": 2.6}, "growth_of_its_distance_from_the_valence_band_meV_per_GPa": {"HSE06": -1, "DD-r²SCAN": -1, "r²SCAN": -1}, "growth_of_its_distance_from_the_conduction_band_meV_per_GPa": {"HSE06": 3, "DD-r²SCAN": 4, "r²SCAN": 4}}], "agreement_of_the_methods": "Each of the defect's volumes and slopes has 3 methods. Of the 16 that aren't close to zero, they agree on every sign, and their range is a median 12% of the largest size. They agree on the order of the charges' volumes.", "series_in_HSE06": {"hydrostatic_pressure": {"volume_change_%": [-1.5, 0.0, 1.5], "pressure_GPa": [3.6, 0.0, -3.38], "band_gap_eV": [3.153, 3.146, 3.138], "charge_+2": {"change_in_formation_energy_meV": [26, 0, -28], "the_same_at_the_conduction_band_meV": [40, 0, -44], "mean_distance_from_O_to_its_3_nearest_Si_Å": [1.817, 1.825, 1.835]}, "charge_0": {"change_in_formation_energy_meV": [60, 0, -67], "mean_distance_from_O_to_its_2_nearest_Si_Å": [1.692, 1.692, 1.692], "mean_distance_from_O_to_its_3_nearest_Si_Å": [1.812, 1.822, 1.832]}, "charge_-1": {"change_in_formation_energy_meV": [57, 0, -64], "mean_distance_from_O_to_its_2_nearest_Si_Å": [1.754, 1.76, 1.767], "mean_distance_from_O_to_its_3_nearest_Si_Å": [1.804, 1.813, 1.823]}, "(+2/0)_above_the_valence_band_eV": [2.374, 2.357, 2.337], "(0/-1)_above_the_valence_band_eV": [3.088, 3.091, 3.095]}, "biaxial_strain_on_(0 0 1)": {"strain_%": [-2.0, -1.0, 0.0, 1.0, 2.0], "stress_GPa": [-13.7, -6.58, 0.0, 6.06, 11.62], "volume_change_per_unit_strain": 1.8, "band_gap_eV": [2.986, 3.073, 3.146, 3.145, 3.042], "rise_of_the_valence_top_beyond_its_mean_slope_meV": [13, 3, 0, 64, 161], "charge_+2": {"change_in_formation_energy_meV": [275, 143, 0, -33, -20], "the_same_at_the_conduction_band_meV": [-45, -3, 0, -35, -228], "mean_distance_from_O_to_its_3_nearest_Si_Å": [1.812, 1.819, 1.825, 1.833, 1.84]}, "charge_0": {"change_in_formation_energy_meV": [85, 56, 0, -80, -182], "mean_distance_from_O_to_its_2_nearest_Si_Å": [1.691, 1.692, 1.692, 1.694, 1.699], "mean_distance_from_O_to_its_3_nearest_Si_Å": [1.8, 1.811, 1.822, 1.833, 1.844]}, "charge_-1": {"change_in_formation_energy_meV": [-52, -10, 0, -77, -208], "mean_distance_from_O_to_its_2_nearest_Si_Å": [1.731, 1.746, 1.76, 1.775, 1.788], "mean_distance_from_O_to_its_3_nearest_Si_Å": [1.796, 1.805, 1.813, 1.822, 1.831]}, "(+2/0)_above_the_valence_band_eV": [2.262, 2.313, 2.357, 2.333, 2.275], "(0/-1)_above_the_valence_band_eV": [2.955, 3.025, 3.091, 3.094, 3.066], "notes": ["At +2%, (0/-1) lies in the conduction band, so the charge -1 isn't stable in the gap there, though the supercell holds it."]}, "uniaxial_stress_along_[1 0 0]_unless_another_is_named": {"strain_%": [-1.0, 0.0, 1.0], "stress_GPa": [-5.12, 0.0, 4.87], "volume_change_per_unit_strain": 0.71, "band_gap_eV": [3.04, 3.146, 3.069], "rise_of_the_valence_top_beyond_its_mean_slope_meV": [55, 0, 50], "charge_+2": {"direction": ["[0 1 0]", null, "[1 1 0]"], "change_in_formation_energy_meV": [26, 0, -137], "the_same_at_the_conduction_band_meV": [-187, 0, -292], "mean_distance_from_O_to_its_3_nearest_Si_Å": [1.819, 1.825, 1.827]}, "charge_0": {"direction": ["[0 1 0]", null, "[1 1 0]"], "change_in_formation_energy_meV": [-81, 0, -163], "mean_distance_from_O_to_its_2_nearest_Si_Å": [1.678, 1.692, 1.683], "mean_distance_from_O_to_its_3_nearest_Si_Å": [1.816, 1.822, 1.826]}, "charge_-1": {"direction": ["[1 0 0]", null, "[0 1 0]"], "change_in_formation_energy_meV": [-63, 0, -70], "mean_distance_from_O_to_its_2_nearest_Si_Å": [1.757, 1.76, 1.786], "mean_distance_from_O_to_its_3_nearest_Si_Å": [1.813, 1.813, 1.825]}, "(+2/0)_above_the_valence_band_eV": [2.303, 2.357, 2.344], "(0/-1)_above_the_valence_band_eV": [3.109, 3.091, 3.184], "notes": ["At -1% and +1%, (0/-1) lies in the conduction band, so the charge -1 isn't stable in the gap there, though the supercell holds it."]}}, "run_times": ["HSE06 relaxation and search for lower states of the perfect supercell, in the DFT code (400 atoms): 40 s on one H200.", "HSE06 relaxation and search for lower states, in the DFT code, 3 runs (400 atoms): 43 to 44 s each on one H200.", "HSE06 relaxations and searches for lower states under strain of the perfect supercell, in the DFT code, 3 runs (400 atoms): 72 to 78 s each on one H200.", "HSE06 relaxations and searches for lower states under strain of the perfect supercell, in the DFT code, 2 runs (400 atoms): 73 to 140 s each on one H100.", "HSE06 relaxations and searches for lower states under strain, in the DFT code, 3 runs (400 atoms): 263 to 286 s each on one H200.", "DD-r²SCAN relaxation and search for lower states of the perfect supercell, in the DFT code (400 atoms): 55 s on one H200.", "DD-r²SCAN relaxation and search for lower states, in the DFT code, 3 runs (400 atoms): 55 to 67 s each on one H200.", "r²SCAN relaxation and search for lower states of the perfect supercell, in the DFT code (400 atoms): 135 s on 16 vCPUs (AMD EPYC).", "r²SCAN relaxation and search for lower states, in the DFT code, 3 runs (400 atoms): 156 to 384 s each on 16 vCPUs (AMD EPYC)."]}